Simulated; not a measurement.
{"formula": "Zr6NiC4", "space_group": "Cmcm", "property": "Bader charges", "method": {"name": "r²SCAN, with Bader's analysis of the density", "program": "our DFT code", "known_error": "In our tests on over 100 crystals, our DFT code's and VASP's mean charges of an element differed by 0.01 e in the median, and by about 0.3 e at most, in perchlorates, where our DFT code's match a calculation with all the electrons."}, "notes": ["Sites are numbered by element in the order of the structure's list, and are given only where an element's atoms differ by 0.05 e or more.", "A Bader charge is not an oxidation state: in a salt it's usually smaller, and in an alloy it also counts how the atoms share the space.", "Our own script averages the atoms' charges, and gives any maximum of the density on a bond between two like atoms of a non-metal or metalloid to those atoms.", "Electrons between the atoms, as in an electride, count as an atom's unless the density has a maximum there."], "values": {"mean_charges_e": {"Zr": 1.72, "Ni": -1.94, "C": -2.1}, "charges_of_unlike_sites_e": {"Zr1": 1.93, "Zr2": 1.31, "Zr3": 1.9, "Zr4": 1.65}, "mean_basin_volumes_Å3": {"Zr": 13.4, "Ni": 22.8, "C": 14.9}}, "structure": {"cell": {"a": 3.348, "b": 11.097, "c": 17.533}, "sites": [["Zr", "4a", 0, 0, 0], ["Zr", "4c", 0, 0.1663, 0.25], ["Zr", "8f", 0, 0.2759, 0.5786], ["Zr", "8f", 0, 0.4579, 0.1542], ["Ni", "4c", 0, 0.8369, 0.25], ["C", "8f", 0, 0.0894, 0.1234], ["C", "8f", 0, 0.3612, 0.0405]], "relaxed_in": "r²SCAN", "starting_structure": "a guess, made by putting other elements into a known structure and scaling its cell"}, "ground_state": {"method": "r²SCAN", "program": "our DFT code", "energy_above_hull_meV_per_atom": 11, "magnetic_order": "none"}, "run_times": {"this_property": ["Our DFT code, r²SCAN single point with Bader charges (22 atoms, 300 k-points): 28 s on 16 vCPUs (Intel Xeon)."]}}